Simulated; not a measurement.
{"film": "amorphous In–Ga oxide (In:Ga = 3:1)", "defect": "an added N₂ molecule", "series": "N₂ molecules in amorphous In–Ga oxide (In:Ga = 3:1), from site to site", "method": "Plane-wave PAW DFT in our DFT code, at the one k-point (¼, ¼, ¼) and at the film's own fixed lattice. r²SCAN found the structures, with the middle of a smooth cutoff at 330 eV in the searches and then at 540 eV. HSE06, DD-PBE0 and HISS are single points at those structures, at 510 eV. DD-PBE0 has 1/ε∞ = 0.255 of exact exchange, by the film's calculated ε∞, and HISS is a double range-separated hybrid. An even number of electrons was relaxed without spin, and then tested for a lower magnetic state in r²SCAN, but not in the hybrids. \"HSE06, relaxed\" is no single point, but has each structure converged again in HSE06. At each charge DFT relaxed starting structures about the site. Where a first round of those gave a form of the wanted sort, with an even number of electrons, a learned potential proposed more. The lowest form of that sort was taken, which needn't be the lowest in the cell. Where hops were searched, it then settled, step by step, into any lower minimum that it reaches with its charge kept, either over less than 0.2 eV or, if that minimum is no hop away, by a way no higher than its lowest hop. The film wasn't annealed about it. Only whole, neutral N₂ was searched. The first starts lay within about 3.5 Å of the chosen O, and were followed wherever they relaxed to. No dispersion correction was added, which would lower a molecule's energy in the film. Its turning and rattling are treated as harmonic vibrations, which is crude in a wide void. A hop moves the defect by over 1.5 Å, or changes which anions are bonded to each other. It keeps its charge all the way, and in r²SCAN has a barrier back of at least 0.15 eV. Ways on which the charge leaves for a band weren't aimed at, and don't count. A hop may only cross the void that it's in, and leaving that can take several times as much, so the lowest doesn't show how mobile it is. It starts beside its cell's widest void, so the barriers to leaving that are probably higher than those between narrower places. A hop's barrier is r²SCAN's highest saddle over the start, with no zero-point energy or correction for images. Where it has several, those within 0.1 eV of that one were tested too, and some lower ones, as where its prefactor is large. Its rate adds the waiting time over any of them that lengthens the wait by a quarter or more in some method. An untested one may still be the slowest. A rate is along that one way, and counts no time in any minimum but the start. A hop's end may fall further. A single hop may be undone, so these aren't the activation energies of diffusion. Climbing-image nudged elastic bands (NEBs) ran towards the likeliest neighbouring minima. A saddle was sought at each hump, and any that converged was relaxed down both sides, until saddles, or NEBs with no hump, joined the two ends, or a few rounds had run. The lowest hops found are given, with each sort of end in turn. Rates are from harmonic transition-state theory with quantum modes and no thermal expansion, times Skodje and Truhlar's tunnelling factor for a parabolic barrier. A prefactor is one saddle's rate divided by exp(−barrier/kT), so it includes the zero-point energy, which the barrier leaves out. Every method's rate has r²SCAN's prefactor, in which any other mode within 15 cm⁻¹ of zero counts as 15. The modes are the whole cell's, at the lower cutoff. Structures and charges are r²SCAN's. A way that was still unjoined after a few rounds of NEBs was dropped, unless those put it under every joined hop, in which case more were run. In, Ga and Zn count as bonded to O, F or N within 2.65, 2.35 and 2.5 Å, and to Cl within 0.35 more. Two anions are bonded within 2.1 Å, or 2.3 with Cl. A metal's count of O leaves out an added O₂. Its bond to O is broken or made if it passes that length by 0.15 Å on both sides.", "film's_making": "The film is modelled by 8 cubic, periodic and stoichiometric cells of 180 atoms, with no surface and no hydrogen of their own. A learned potential cooled each from a melt, at 10 K/ps from 1,900 to 700 K, at no pressure. r²SCAN relaxed the cells to zero pressure, though a cube keeps a shear stress of about 1 GPa, and aged them: it put a vacancy (neutral, and +2) or a proton at each O, or a hydride beside each metal atom, relaxed, undid that and relaxed again, and kept any form that was over 0.04 eV lower with no O–O or metal–metal bond. A wider search can still find lower ones. A sputtered or ALD film isn't made so, and its structure may differ.", "known_errors": "At 14 sites of seven such defects in two compositions, r²SCAN's search was repeated with about twice the starts and paths. Two, of F and Cl in an O's place, found lower starts and hadn't ended. Of the others' 14 lowest barriers, eight stayed within 0.05 eV, and six fell, by 3 to 23%, so a lower hop is often missed. Converged again in cells four times as large, in r²SCAN at the lower cutoff, 13 barriers moved by 0.06 eV (root mean square; 4% of their mean), and one of them by about 20%. Another, which moves 26 atoms, didn't converge there. At the same structures, 94 r²SCAN barriers, none of them O₂'s, differed in VASP by 0.05 eV (root mean square; 4% of their mean), and the oxide ion's by 9%. Against the RPA at the same structures, 131 barriers of F, Cl, N₂ and the oxide ion differed by 8% in r²SCAN, 4% in HSE06, 5% in DD-PBE0 and 14% in HISS (root mean squares, over their mean of 1.3 eV). These defects' prefactors weren't tested, and nor was the harmonic approximation.", "lab_check": "We know of no measured barrier or rate that is surely this defect's, so these values are unchecked.", "cell": {"atoms": "In54 Ga18 O108", "side_Å": 13.28, "film's_density_g/cm³": 6.51}, "site": "cell 6, site 107, an O that was chosen beside its cell's widest void", "charges": [{"charge": "0", "start": {"it_is": "an N₂ molecule", "bonds": ["N–N at 1.098 Å"], "its_anions": [{"atom": "N", "its_metals_(and_how_many_O_each_has)": "In at 2.41 Å (5 O)", "Bader_charge_e": -0.11}, {"atom": "N", "its_metals_(and_how_many_O_each_has)": "none", "Bader_charge_e": -0.05}]}, "search": "12 relaxations at neighbouring places, 16 NEBs and 9 saddles, some of which may be the same", "hops": [{"hop": "N₂ moves to another place", "its_move_Å": 3.4, "saddles_on_the_way": 2, "film's_change": {"furthest_move": "N by 3.87 Å", "move_over_0.5_Å": "2 N, 3 O and 1 In", "bonds_broken": "1 In–O", "bonds_made": "2 In–O"}, "saddle": {"its_unstable_mode_moves_most": "N", "bonds": ["N–N at 1.103 Å"], "its_anions": [{"atom": "N", "its_metals_(and_how_many_O_each_has)": "In at 2.60 Å (6 O)", "Bader_charge_e": -0.09}, {"atom": "N", "its_metals_(and_how_many_O_each_has)": "In at 2.46 Å (6 O)", "Bader_charge_e": -0.03}], "atoms_within_3.5_Å_of_the_moving_N_xyz": "N 0.00 0.00 0.00; N 0.47 -0.99 0.09; O 1.20 0.47 -2.00; In 0.63 0.26 2.37; O -2.57 0.16 0.39; O -1.06 -2.00 -1.36; O 2.32 0.68 1.10; Ga 2.54 0.55 -0.68; O -1.01 -1.66 1.91; O 0.07 2.57 1.43; Ga -2.33 -1.74 0.52; In 0.45 -1.32 -2.96; Ga -0.74 3.21 -0.07; O -1.84 2.54 -1.35", "imaginary_wavenumber_cm⁻¹": 104}, "end": {"it_is": "an N₂ molecule", "bonds": ["N–N at 1.097 Å"], "its_anions": [{"atom": "N", "its_metals_(and_how_many_O_each_has)": "In at 2.53 Å (5 O)", "Bader_charge_e": 0.0}, {"atom": "N", "its_metals_(and_how_many_O_each_has)": "Ga at 2.26 Å (4 O)", "Bader_charge_e": -0.12}]}, "end_over_the_start_eV": {"r²SCAN": 0.44, "HSE06": 0.4, "DD-PBE0": 0.41, "HISS": 0.42, "HSE06, relaxed": 0.38}, "barrier_eV": {"r²SCAN": 1.22, "HSE06": 1.16, "DD-PBE0": 1.16, "HISS": 1.18, "HSE06, relaxed": 1.13}, "barrier's_range_across_methods": {"eV": 0.09, "percent_of_their_mean": 8}, "zero-point_change_eV": 0.0, "rates": {"100 °C": {"prefactor_THz": 39.0, "log10_of_the_rate_per_second": {"r²SCAN": -2.9, "HSE06": -2.1, "DD-PBE0": -2.1, "HISS": -2.4, "HSE06, relaxed": -1.7}, "range_in_decades": 1.2}, "250 °C": {"prefactor_THz": 41.0, "log10_of_the_rate_per_second": {"r²SCAN": 1.9, "HSE06": 2.4, "DD-PBE0": 2.4, "HISS": 2.2, "HSE06, relaxed": 2.7}, "range_in_decades": 0.9}, "400 °C": {"prefactor_THz": 42.0, "log10_of_the_rate_per_second": {"r²SCAN": 4.5, "HSE06": 4.9, "DD-PBE0": 4.9, "HISS": 4.8, "HSE06, relaxed": 5.2}, "range_in_decades": 0.7}}}], "barriers_of_the_other_hops_that_were_found,_in_r²SCAN_at_the_lower_cutoff_eV": [1.99, 3.06]}], "note_on_the_runs": "A run of rough relaxations has up to four, with the time of all and the steps of the longest.", "run_times": ["rough r²SCAN relaxations of a search, in our DFT code, 3 runs (182 atoms): 543 to 799 s each on 4 vCPUs (AMD EPYC).", "rough r²SCAN bands, with their saddles and descents, in our DFT code, 16 runs (182 atoms): 698 to 5,688 s each on 4 vCPUs (AMD EPYC, Intel Xeon).", "r²SCAN saddle search and single point, in our DFT code (182 atoms): 338 s on 8 vCPUs (AMD EPYC).", "single points in HSE06, DD-PBE0, HISS, with the search for lower states, in our DFT code, 2 runs (182 atoms): 48 to 52 s each on one H100.", "HSE06 saddle search and single point, in our DFT code (182 atoms): 45 s on one H100.", "r²SCAN relaxation and single point, in our DFT code (182 atoms): 741 s on 8 vCPUs (Intel Xeon).", "HSE06 relaxation and single point, in our DFT code (182 atoms): 27 s on one H100.", "the whole cell's rough r²SCAN force constants, by finite differences, in our DFT code, 2 runs (182 atoms): 244 to 273 s each on one H100."]}